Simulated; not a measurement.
{"formula": "MnPd4Pt", "space_group": "Cmmm", "property": "orbital make-up of the electronic states", "method": {"name": "r²SCAN, with Löwdin's projections of the states", "program": "our DFT code", "known_error": "In our tests on 61 crystals, our DFT code and VASP agreed within 0.05 eV on a centre and 1 point on a share nine times in ten, but another choice of orbitals often changes a share by 10 to 60% of itself, and typically moves a centre by 0.1 eV, or by 0.3 for an early metal's d and 0.7 for a metal's p."}, "notes": ["Our DFT code projects the states on free atoms' orbitals, made orthogonal by Löwdin's method, and our own script averages over energy, so counts and shares are approximate.", "A shell's centre is the mean energy of the middle 80% of its filled states, over all its element's atoms, and its marks are the means around their 10% and 90% points. Its count includes its share of the bonds, so a formally empty shell has one too.", "Energies are from the Fermi level, and states are counted down to −12 eV. A shell may have gaps between its marks, so its centre is a mean and needn't be a level. Weight in a distant band can pull a mark far out, and the centre too.", "Densities of states are of both spins, and are converged to about 5%, except beside narrow peaks and in dips. Those at the Fermi level are averaged over about 0.1 eV, so beside a steep edge they take in its tail.", "The rest of the states lies in shells that aren't named, such as most elements' outer s, or in no orbital, as between the atoms. Most metals' empty p shells aren't projected on, so their neighbours' counts and shares take in part of that weight.", "These states are calculated without spin–orbit coupling, which would split Pt 5d.", "The remaining notes are on the crystal's structure and ground state.", "r²SCAN can give a metal moments that are too large, or that the real one lacks, and can choose the wrong order."], "values": {"filled_shells": {"Mn 3d": {"electrons_per_atom": 5.4, "centre_eV": -2.78, "lower_mark_eV": -4.8, "upper_mark_eV": -0.9}, "Pd 4d": {"electrons_per_atom": 9.3, "centre_eV": -2.67, "lower_mark_eV": -4.8, "upper_mark_eV": -0.7}, "Pt 5d": {"electrons_per_atom": 9.0, "centre_eV": -3.08, "lower_mark_eV": -5.1, "upper_mark_eV": -0.7}}, "states_at_the_fermi_level_per_eV_per_atom": 0.64, "mean_states_per_eV_per_atom_in_ranges_from_the_fermi_level": {"−1.5 to 0 eV": 1.55, "−0.3 to 0 eV": 0.95, "0 to 0.3 eV": 0.6, "0 to 1.5 eV": 0.39}, "shares_at_the_fermi_level_percent": {"Pd 4d": 66, "Pt 5d": 18, "Mn 3d": 4, "the rest": 13}, "states_at_the_fermi_level_per_eV_per_atom_of_its_element": {"Mn 3d": 0.14, "Pd 4d": 0.63, "Pt 5d": 0.68}}, "structure": {"cell": {"a": 3.885, "b": 11.749, "c": 3.919}, "sites": [["Mn", "2a", 0, 0, 0], ["Pd", "4i", 0, 0.3363, 0], ["Pd", "4j", 0, 0.166, 0.5], ["Pt", "2c", 0.5, 0, 0.5]], "relaxed_in": "r²SCAN", "starting_structure": "a guess, made by putting other elements into another crystal's structure, and relaxing or resizing it with learned potentials"}, "ground_state": {"method": "r²SCAN", "program": "our DFT code", "energy_above_hull_meV_per_atom": 0, "magnetic_order": "ferromagnetic"}, "notes_on_the_results": {"notes": ["Within 1.5 eV of the Fermi level the density of states, per eV and atom and averaged over about 0.1 eV, is highest (1.86) at −1.40 eV. Within 1.5 eV of the Fermi level it is lowest (0.28) at +0.70 eV."]}, "run_times": {"this_property": ["Our DFT code, r²SCAN single point with density of states (6 atoms, 900 k-points, 5,508-point k-mesh for the density of states, spin-polarised): 55 s on 16 vCPUs (AMD EPYC)."]}}